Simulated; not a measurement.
{"material": "P-3m1 TiTe₂(0001) on Fm-3m LaN(100)", "family": "metals on semiconductors and insulators", "design": {"substrate": "LaN", "film": "TiTe2", "fit": 1}, "method": "One abrupt interface between two stoichiometric slabs in vacuum, at 0 K, with the film strained to the substrate. Indices are on the axes of each space group's standard setting. Each crystal was relaxed beforehand in r²SCAN+rVV10 in VASP. The learned potential PET-MAD ranked its faces and endings, and with D3 chose the arrangement, and but for magnetic metals and some other magnets set the film's thinning and inner displacements and each slab's far face, which DFT holds as they are. r²SCAN+rVV10 in our DFT code (PAW, 480 eV, dipole correction) relaxed up to 6 Å on each side of the interface, and the same atoms of each slab alone, for up to three pairs of endings. The values are those of the pair with the highest work of separation less the cost of its two cuts, which is the potential's less what the bare slabs gain in DFT. Band edges are those of the unstrained bulk crystals in HSE06, plus any spin–orbit shift from r²SCAN in VASP, lined up by the atoms' potentials in each slab's middle, and followed to the interface along any field there.", "check_against_measurements": {"summary": "The barriers were compared with published measurements on 249 pairs, whatever face was measured and with a pair's two barriers related by its measured gap, and were 0.45 eV off for electrons and 0.53 for holes (root mean square), with the largest misses on wide gaps. Their differences between two substrates under one metal beat predicting none, though for electrons only narrowly without the gaps of over 5 eV, but those between two metals on one substrate didn't: they were 0.44 eV off against 0.38, though 70% of those measured at 0.2 eV or more had the right sign. The works were compared with those of 62 pairs, mostly from liquid drops on ceramics or glass and then raised by 28% (the median by which the solid metals' calculated surface energies exceed their liquids' measured surface tensions), and were 0.76 J/m² too high on average, most of all on nitrides, SiC and diamond, and their differences were worse than predicting none (1.04 against 0.54 J/m²). The dipole is unchecked. Where two metals' barriers were calculated to differ by 0.65 eV or more, the measured difference was typically a third of that, so a ranking of metals is the calculation's, and may not hold in real contacts. The 25 electron barriers that were calculated at 0.6 eV or less, with 1.5 eV or more for holes, were 0.5 eV too low on average. About a fifth of the library was added after this comparison: most of its magnets, ordered alloys and semimetals, every crystal of over 24 atoms, and those with Pr, Nd or a noble gas. Eleven electron barriers with those metals, seven of them Cr's, were then 0.77 eV off, or 0.43 without Cr on BN, which was 2.2 eV too low. Three more were stopped unfinished.", "properties": {"electron barrier": {"bar": "missed, with an error in a change of substrate of 0.63 eV, against a bar of 0.40 and 1.31 for predicting no change", "least_change_taken_as_resolved": "0.65 eV"}, "hole barrier": {"bar": "missed, with an error in a change of substrate of 0.80 eV, against a bar of 0.40 and 1.71 for predicting no change", "least_change_taken_as_resolved": "0.8 eV"}}, "failed": {"a barrier's change between two metals on one substrate": "an error of 0.44 eV, against a bar of 0.40 and 0.38 for predicting no change", "work of separation": "an error in a change of 1.04 J/m², against a bar of 0.45 and 0.54 for predicting no change"}}, "known_limit": "Against measurements of liquid metals on crystals with a gap, this method's works of separation did worse than predicting no change. They are those of ideal, clean faces, and can be many times the measured ones, above all on diamond, SiC and nitrides. Our DFT code often warns that a k-mesh, which is shifted off Γ, lacks the crystal's symmetry. For 107 bulk crystals with that warning, the HSE06 gaps were within 0.1 eV of VASP's. Its effect on the slabs is untested.", "warnings": ["Nothing tests how far the two crystals would react in time, or whether this interface could be grown. Other faces, endings or oxygen contents can give very different values."], "caution": "Some of these results are doubtful; see the notes after them.", "substrate": {"formula": "LaN", "space_group": "Fm-3m", "lattice_lengths_A": [5.29, 5.29, 5.29], "face": "(100)", "cells_in_the_ending": 1, "outer_planes_before_relaxing": "LaN, LaN at 2.6 Å", "on_the_relaxed_bare_face": "each element's outermost atom lies at a depth of 0.0 Å for La and 0.2 Å for N", "hse06_gap_eV": 0.64, "r2scan_rvv10_gap_without_spin_orbit_coupling_eV": 0.13, "spin_orbit_coupling_included": true, "bare_ionisation_energy_eV": 3.46, "bare_electron_affinity_eV": 2.82}, "film": {"formula": "TiTe2", "space_group": "P-3m1", "lattice_lengths_A": [3.782, 3.782, 6.66], "face": "(0001)", "cells_in_the_ending": 1, "outer_planes_before_relaxing": "Te, Ti at 1.7 Å", "on_the_relaxed_bare_face": "each element's outermost atom lies at a depth of 0.0 Å for Te and 1.8 Å for Ti", "note": "The lattice lengths are the unstrained crystal's, and the bare levels the strained film's.", "bare_work_function_eV": 4.89}, "fit": "6 cells of TiTe₂(0001) on 5 of LaN(100), with [11-20] along [011], in 70.0 Å² and 126 atoms; the film is strained by −1.1% and −4.8% in the plane and +3.6% along its normal", "values": {"electron_barrier_eV": 0.27, "hole_barrier_eV": 0.37, "work_of_separation_J_per_m2": 0.68, "shortest_distance_across_A": 3.42, "interface_dipole_eV": 1.8}, "standard_errors": {"electron_barrier_eV": 0.2, "hole_barrier_eV": 0.2, "interface_dipole_eV": 0.2}, "definitions": {"electron_barrier_eV": "The substrate's conduction edge less the Fermi level.", "hole_barrier_eV": "The Fermi level less the substrate's valence edge.", "work_of_separation_J_per_m2": "The energy to part the interface into two relaxed slabs, with the film still strained.", "shortest_distance_across_A": "The shortest distance between an atom of the substrate and one of the film.", "interface_dipole_eV": "How far joining raises the film's levels against the substrate's, from where a common vacuum level puts them.", "standard_errors": "Rough allowances for tied endings, a field in a slab, charge in r²SCAN's bands or a semimetal's gap on the k-mesh. They aren't statistical, and leave out the method's own error."}, "search": ["the learned potential PET-MAD, with D3's dispersion, relaxed 32 placings, and has a work of separation of 0.89 J/m² for this one", "LaN ends, before relaxing and in one cell of its face, in LaN, LaN at 2.6 Å", "TiTe₂ ends, before relaxing and in one cell of its face, in Te, Ti at 1.7 Å"], "other_endings": [], "bonding": "shortest distance across 3.42 Å (Te–La, the film's atom first); contacts within 1.17 times their covalent radii and 0.7 Å of both atoms' shortest: Te–La 10.0 per nm² at 3.42–3.72 Å", "structure": {"cell_A": [[3.741, 0.0, 0.0], [0.0, 18.703, 0.0], [0.0, 0.0, 48.0]], "symbols": "La N La N La N La N La N La N La N La N La N La N La N La N La N La N La N La N La N La N La N La N La N La N La N La N La N La N La N La N La N La N La N La N La N La N La N La N La N La N La N La N La N La N La N La N La N Te Ti Te Te Ti Te Te Ti Te Te Ti Te Te Ti Te Te Ti Te Te Ti Te Te Ti Te Te Ti Te Te Ti Te Te Ti Te Te Ti Te", "substrate_atoms": 90, "positions_from_the_learned_potential_A": [[0.0, 0.0, 6.83], [1.86, 1.86, 6.92], [1.87, 1.87, 9.36], [3.74, 0.0, 9.28], [0.0, 0.0, 11.95], [1.87, 1.87, 11.95], [1.87, 1.87, 14.6], [0.0, 0.0, 14.6], [0.0, 0.0, 17.24], [1.87, 1.87, 17.24], [1.87, 1.87, 19.89], [0.0, -0.0, 19.89], [0.0, 0.0, 22.53], [1.87, 1.87, 22.53], [1.89, 1.85, 25.13], [3.73, 0.01, 25.14], [3.71, 18.65, 27.72], [1.99, 2.02, 27.51], [0.0, 3.74, 6.83], [1.86, 5.6, 6.92], [1.87, 5.61, 9.36], [3.74, 3.74, 9.28], [0.0, 3.74, 11.95], [1.87, 5.61, 11.95], [1.87, 5.61, 14.6], [-0.0, 3.74, 14.6], [-0.0, 3.74, 17.24], [1.87, 5.61, 17.24], [1.87, 5.61, 19.89], [0.0, 3.74, 19.89], [-0.0, 3.74, 22.53], [1.87, 5.61, 22.53], [1.85, 5.59, 25.13], [0.02, 3.74, 25.16], [0.12, 3.68, 27.74], [1.69, 5.79, 27.51], [0.0, 7.48, 6.83], [1.86, 9.34, 6.92], [1.87, 9.35, 9.36], [3.74, 7.48, 9.28], [0.0, 7.48, 11.95], [1.87, 9.35, 11.95], [1.87, 9.35, 14.6], [-0.0, 7.48, 14.6], [-0.0, 7.48, 17.24], [1.87, 9.35, 17.24], [1.87, 9.35, 19.89], [0.0, 7.48, 19.89], [-0.0, 7.48, 22.53], [1.87, 9.35, 22.53], [1.88, 9.32, 25.13], [3.7, 7.48, 25.13], [3.55, 7.4, 27.76], [2.09, 9.54, 27.5], [0.0, 11.22, 6.83], [1.86, 13.08, 6.92], [1.87, 13.09, 9.36], [3.74, 11.22, 9.28], [0.0, 11.22, 11.95], [1.87, 13.09, 11.95], [1.87, 13.09, 14.6], [-0.0, 11.22, 14.6], [-0.0, 11.22, 17.24], [1.87, 13.09, 17.24], [1.87, 13.09, 19.89], [0.0, 11.22, 19.89], [-0.0, 11.22, 22.53], [1.87, 13.09, 22.53], [1.89, 13.07, 25.13], [0.05, 11.23, 25.12], [0.21, 11.15, 27.72], [1.75, 13.28, 27.5], [0.0, 14.96, 6.83], [1.86, 16.82, 6.92], [1.87, 16.83, 9.36], [3.74, 14.97, 9.28], [0.0, 14.96, 11.95], [1.87, 16.83, 11.95], [1.87, 16.83, 14.6], [-0.0, 14.96, 14.6], [-0.0, 14.96, 17.24], [1.87, 16.83, 17.24], [1.87, 16.83, 19.89], [0.0, 14.96, 19.89], [-0.0, 14.96, 22.53], [1.87, 16.83, 22.53], [1.85, 16.81, 25.13], [3.72, 14.97, 25.13], [3.66, 14.91, 27.71], [1.85, 17.0, 27.51], [2.88, 3.45, 41.17], [1.0, 4.46, 39.41], [1.01, 2.37, 37.65], [2.88, 3.42, 34.38], [1.03, 4.38, 32.59], [0.97, 2.23, 30.9], [1.01, 0.33, 41.17], [2.87, 1.34, 39.41], [2.88, 17.96, 37.65], [0.99, 0.29, 34.46], [2.84, 1.3, 32.7], [2.86, 17.86, 30.99], [2.88, 15.92, 41.17], [1.0, 16.93, 39.41], [1.01, 14.84, 37.65], [2.88, 15.83, 34.46], [1.01, 16.89, 32.75], [1.04, 14.8, 30.96], [1.01, 12.8, 41.17], [2.87, 13.81, 39.41], [2.88, 11.73, 37.65], [1.01, 12.67, 34.38], [2.89, 13.75, 32.69], [2.83, 11.7, 30.88], [2.88, 9.68, 41.17], [1.0, 10.7, 39.41], [1.01, 8.61, 37.65], [2.86, 9.56, 34.31], [0.98, 10.59, 32.59], [1.01, 8.55, 30.79], [1.01, 6.57, 41.17], [2.87, 7.58, 39.41], [2.88, 5.49, 37.65], [1.01, 6.5, 34.3], [2.88, 7.47, 32.53], [2.9, 5.36, 30.79]], "relaxed_positions_A": [[0.0, 0.0, 6.83], [1.86, 1.86, 6.92], [1.87, 1.87, 9.36], [3.74, 0.0, 9.28], [0.0, 0.0, 11.95], [1.87, 1.87, 11.95], [1.87, 1.87, 14.6], [0.0, 0.0, 14.6], [0.0, 0.0, 17.24], [1.87, 1.87, 17.24], [1.87, 1.87, 19.89], [0.0, 0.0, 19.89], [0.0, 0.0, 22.53], [1.87, 1.87, 22.53], [1.91, 1.85, 25.19], [3.74, 0.0, 25.2], [3.7, 18.63, 27.81], [2.01, 2.08, 27.56], [0.0, 3.74, 6.83], [1.86, 5.6, 6.92], [1.87, 5.61, 9.36], [3.74, 3.74, 9.28], [0.0, 3.74, 11.95], [1.87, 5.61, 11.95], [1.87, 5.61, 14.6], [0.0, 3.74, 14.6], [0.0, 3.74, 17.24], [1.87, 5.61, 17.24], [1.87, 5.61, 19.89], [0.0, 3.74, 19.89], [0.0, 3.74, 22.53], [1.87, 5.61, 22.53], [1.83, 5.59, 25.19], [0.04, 3.74, 25.2], [0.16, 3.66, 27.84], [1.66, 5.83, 27.56], [0.0, 7.48, 6.83], [1.86, 9.34, 6.92], [1.87, 9.35, 9.36], [3.74, 7.48, 9.28], [0.0, 7.48, 11.95], [1.87, 9.35, 11.95], [1.87, 9.35, 14.6], [0.0, 7.48, 14.6], [0.0, 7.48, 17.24], [1.87, 9.35, 17.24], [1.87, 9.35, 19.89], [0.0, 7.48, 19.89], [0.0, 7.48, 22.53], [1.87, 9.35, 22.53], [1.9, 9.32, 25.18], [3.68, 7.48, 25.17], [3.5, 7.39, 27.85], [2.1, 9.57, 27.55], [0.0, 11.22, 6.83], [1.86, 13.08, 6.92], [1.87, 13.09, 9.36], [3.74, 11.22, 9.28], [0.0, 11.22, 11.95], [1.87, 13.09, 11.95], [1.87, 13.09, 14.6], [0.0, 11.22, 14.6], [0.0, 11.22, 17.24], [1.87, 13.09, 17.24], [1.87, 13.09, 19.89], [0.0, 11.22, 19.89], [0.0, 11.22, 22.53], [1.87, 13.09, 22.53], [1.89, 13.06, 25.18], [0.07, 11.23, 25.17], [0.25, 11.13, 27.82], [1.74, 13.31, 27.56], [0.0, 14.96, 6.83], [1.86, 16.82, 6.92], [1.87, 16.83, 9.36], [3.74, 14.97, 9.28], [0.0, 14.96, 11.95], [1.87, 16.83, 11.95], [1.87, 16.83, 14.6], [0.0, 14.96, 14.6], [0.0, 14.96, 17.24], [1.87, 16.83, 17.24], [1.87, 16.83, 19.89], [0.0, 14.96, 19.89], [0.0, 14.96, 22.53], [1.87, 16.83, 22.53], [1.84, 16.81, 25.19], [3.7, 14.97, 25.19], [3.62, 14.88, 27.81], [1.87, 17.04, 27.56], [2.86, 3.49, 41.31], [0.99, 4.5, 39.54], [0.99, 2.41, 37.79], [2.87, 3.43, 34.47], [1.01, 4.37, 32.69], [0.98, 2.2, 31.01], [0.99, 0.37, 41.31], [2.86, 1.38, 39.54], [2.86, 18.0, 37.79], [0.99, 0.3, 34.57], [2.85, 1.29, 32.82], [2.86, 17.84, 31.11], [2.86, 15.96, 41.31], [0.99, 16.97, 39.54], [0.99, 14.88, 37.79], [2.87, 15.83, 34.57], [1.0, 16.88, 32.88], [1.03, 14.8, 31.08], [0.99, 12.84, 41.31], [2.86, 13.85, 39.54], [2.86, 11.77, 37.79], [1.0, 12.68, 34.49], [2.87, 13.75, 32.81], [2.83, 11.7, 30.99], [2.86, 9.72, 41.31], [0.99, 10.74, 39.54], [0.99, 8.65, 37.79], [2.86, 9.57, 34.4], [0.99, 10.6, 32.69], [1.01, 8.55, 30.89], [0.99, 6.61, 41.31], [2.86, 7.62, 39.54], [2.86, 5.53, 37.79], [1.0, 6.5, 34.38], [2.86, 7.47, 32.62], [2.88, 5.35, 30.9]], "largest_force_eV_per_A": 0.023}, "notes_on_the_results": {"warnings": ["The Fermi level has reached r²SCAN's own valence band, whose carriers hold it back, so the barriers are less sure. The edges are read just behind the relaxed atoms."]}, "run_times": ["structure search with the learned potential PET-MAD and D3 (126 atoms): 107 s on 16 vCPUs (Intel Xeon).", "r²SCAN+rVV10 potentials and edges of a bulk crystal in our DFT code (2 atoms): 3 s on 16 vCPUs (AMD EPYC).", "HSE06 band edges of a bulk crystal in our DFT code (2 atoms): 4 s on 16 vCPUs (AMD EPYC).", "r²SCAN+rVV10 relaxation of a slab in our DFT code, 3 runs (36 to 126 atoms): 105 to 633 s each on 16 vCPUs (AMD EPYC, Intel Xeon).", "r²SCAN+rVV10 single point of a slab in our DFT code, 3 runs (36 to 126 atoms): 44 to 720 s each on 16 vCPUs (Intel Xeon)."]}